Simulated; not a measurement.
{"property": "segregation of a dopant, solute or vacancy to a planar fault", "host": "SiC", "host_structure": "zinc-blende", "fault": "intrinsic stacking fault on (1 1 1)", "guest": "Sc on a site of Si, at a charge of −1", "series": ["Guests on sites of Si at the intrinsic stacking fault on (1 1 1) in zinc-blende SiC"], "definition": "A segregation energy is that of the cell with the guest at a site, less that with it at the reference, 12.9 Å from the fault's middle. A negative one means that the fault binds the guest. The cell has a uniform background of opposite charge, and no free carriers. The record is for this charge alone, which needn't be the stable one. The fault is polar: in r²SCAN an electron's potential energy steps by +0.244 eV across it, as the height rises towards the cation face. So a negative guest lies 0.244 eV higher anywhere above the fault, until free carriers screen the step. Its energies are shifted to count from the crystal on the other side, with the repeated cell's own field taken out. Every method takes r²SCAN's step, so they agree more than they otherwise would. ", "method": "r²SCAN in VASP 6.6.1, with plane waves and PAW, in a fixed periodic cell of 264 sites, in which the faults lie 28 Å apart and the guest 10.7 Å from its images. The learned potential PET-MAD, which knows no charge, relaxed 24 starts, with the guest or its neighbours pushed off each site. r²SCAN relaxed every atom, from each ideal site, shaken and without symmetry. It took the PAW files C, Si and Sc_sv, and our own optimiser moved the atoms. Any Bader charges are critic2's, on VASP's grid, and any moments are within the PAW spheres. The plane waves had a cutoff of 500 eV, with Gaussian smearing of 0.01 eV, and energies are taken to zero width. The k-mesh was 2×2×1, shifted off Γ. Each final structure was run with and without spin, unless it had closed shells and a gap of over 0.4 eV, and the lower state kept. HSE06 and PBEsol repeated the main sites as single points on r²SCAN's structures, at 500 and 500 eV. The structures were scaled by 1.001 for PBEsol, which brings the pure host to that functional's own volume. HSE06 began from r²SCAN's spin, at the one k-point (¼, ¼, ¼) and with a coarser grid for the orbitals, and its energies add r²SCAN's change from those to its own mesh and grid. There is no spin–orbit coupling, and no vibration or temperature. Neighbours are listed out to 2.30 Å, or to 1.22 times the nearest one's distance if that is more. The clean fault's and the perfect crystal's values are from smaller cells, with their own meshes and cutoffs. VASP's warning BRMIX is harmless where it comes from starting a charged cell with neutral atoms' densities.", "known_errors": "No segregation energy has been checked against a measurement. Wider or longer cells moved ten guests' energies by 0.003 eV (3%) on average, and at most by 0.019. A search with about three times the starts, and harder shakes, changed one of 32 cases drawn at random by over 0.01 eV: an interstitial H, by 0.08. None of those guests had a lone pair. Any checks and tests that are quoted were made in another program, our DFT code, on like cells. On 33 cases in semiconductors, the two programs' segregation energies differed on average by 0.005 eV (2%) in r²SCAN and 0.004 (2%) in HSE06, and at most by 0.04 of 1.5 eV.", "segregation_energy_on_the_site_nearest_the_fault's_middle_eV": {"r2SCAN": -0.153, "HSE06": -0.163, "PBEsol": -0.107}, "agreement": "The methods agree on the sign. They span 0.056, or 40% of their mean size.", "sites": [{"height_ang": 0.32, "segregation_energy_eV": {"r2SCAN": -0.153, "HSE06": -0.163, "PBEsol": -0.107}, "r2SCAN": {"without_the_guest": {"stacking": "hexagonal", "neighbours_ang": "3 C at 1.886, 1 C at 1.891"}, "neighbours_ang": "3 C at 2.111, 1 C at 2.138", "move_off_the_site_ang": 0.08, "bader_charge_e": 1.7, "gap_on_a_mesh_that_misses_the_band_edges_eV": 1.72}}, {"height_ang": -2.21, "segregation_energy_eV": {"r2SCAN": -0.014, "HSE06": -0.031, "PBEsol": -0.003}, "r2SCAN": {"without_the_guest": {"stacking": "hexagonal", "neighbours_ang": "4 C at 1.888"}, "neighbours_ang": "4 C at 2.106", "move_off_the_site_ang": 0.01, "bader_charge_e": 1.7, "gap_on_a_mesh_that_misses_the_band_edges_eV": 1.84}}, {"height_ang": 2.83, "segregation_energy_eV": {"r2SCAN": -0.04}, "r2SCAN": {"without_the_guest": {"stacking": "cubic", "neighbours_ang": "4 C at 1.885"}, "neighbours_ang": "3 C at 2.109, 1 C at 2.139", "move_off_the_site_ang": 0.08, "bader_charge_e": 1.7, "gap_on_a_mesh_that_misses_the_band_edges_eV": 1.65}}, {"height_ang": -4.73, "segregation_energy_eV": {"r2SCAN": -0.018}, "r2SCAN": {"without_the_guest": {"stacking": "cubic", "neighbours_ang": "4 C at 1.885"}, "neighbours_ang": "3 C at 2.104, 1 C at 2.112", "move_off_the_site_ang": 0.01, "bader_charge_e": 1.7, "gap_on_a_mesh_that_misses_the_band_edges_eV": 1.87}}, {"height_ang": -12.27, "segregation_energy_eV": {"r2SCAN": -0.001}, "r2SCAN": {"without_the_guest": {"stacking": "cubic", "neighbours_ang": "4 C at 1.885"}, "neighbours_ang": "3 C at 2.103, 1 C at 2.111", "move_off_the_site_ang": 0.01, "bader_charge_e": 1.7, "gap_on_a_mesh_that_misses_the_band_edges_eV": 1.93}}, {"height_ang": 12.89, "role": "the reference", "stands_at_eV": 0.244, "r2SCAN": {"without_the_guest": {"stacking": "cubic", "neighbours_ang": "4 C at 1.885"}, "neighbours_ang": "3 C at 2.103, 1 C at 2.111", "move_off_the_site_ang": 0.01, "bader_charge_e": 1.7, "gap_on_a_mesh_that_misses_the_band_edges_eV": 1.87}}], "clean_fault_r2SCAN": {"energy_mJ_per_m2": 17.3, "expansion_along_the_normal_ang": 0.017, "volume_for_each_site_ang3": 10.32}, "perfect_crystal_r2SCAN": {"space_group": "F-43m (216)", "unstrained_cell_to_which_the_indices_refer": {"a_ang": 4.354, "b_ang": 4.354, "c_ang": 4.354, "alpha": 90.0, "beta": 90.0, "gamma": 90.0}, "bulk_modulus_at_fixed_shape_and_sites_GPa": 228, "unstrained_gap_on_its_own_denser_mesh_eV": 1.73}, "structures_r2SCAN": {"about": "The atoms are those nearest the guest, in Å from it, with z along the fault's normal.", "cell_ang": [[9.236, -5.333, 0.0], [0.0, 10.665, 0.0], [0.0, 0.0, 27.668]], "at_a_height_of_0.32_ang": ["Sc 0.000 0.000 0.000", "C 1.744 -1.007 -0.630", "C -1.744 -1.007 -0.631", "C 0.000 2.014 -0.630", "C 0.000 0.000 2.138", "C 0.000 0.000 -3.029", "Si -1.581 -0.913 -2.445", "Si 1.582 -0.913 -2.445", "Si 0.000 1.827 -2.445", "Si -1.575 -2.683 0.068", "Si 1.536 2.705 0.068", "Si 3.111 -0.022 0.068", "Si 1.575 -2.683 0.068", "Si -3.111 -0.022 0.068", "Si -1.536 2.705 0.068", "Si -1.534 -0.886 2.616", "Si 0.000 1.772 2.617", "Si 1.535 -0.886 2.617"], "at_the_reference": ["Sc 0.000 0.000 0.000", "C 1.714 0.989 -0.712", "C 0.000 -1.979 -0.712", "C -1.714 0.989 -0.712", "C 0.000 0.000 2.111", "Si 1.569 2.677 -0.023", "Si 3.103 0.020 -0.023", "Si -1.538 -0.888 2.544", "Si -1.534 -2.697 -0.023", "Si 1.538 -0.888 2.544", "Si 1.535 -2.697 -0.023", "Si -3.103 0.019 -0.023", "Si 0.000 1.776 2.544", "Si -1.569 2.677 -0.023", "Si 1.568 0.905 -2.534", "Si 0.000 -1.810 -2.534", "Si -1.567 0.905 -2.534"]}, "run_times": ["r²SCAN relaxation of the perfect crystal, in VASP (2 atoms): 102 s on 16 vCPUs (AMD EPYC).", "r²SCAN relaxation of a fault, with single points of it and of the perfect crystal, in VASP, 2 runs (22 to 40 atoms): 481 to 1,114 s each on 32 vCPUs (AMD EPYC).", "a search of a guest's sites and forms on the learned potential PET-MAD (264 atoms): 203 s on 16 vCPUs (AMD EPYC).", "r²SCAN runs of the wide cell without a guest, in VASP, 2 runs (264 atoms): 755 to 3,918 s each on 32 vCPUs (AMD EPYC, Intel Xeon).", "r²SCAN relaxation and single point of a guest at one site, in VASP, 6 runs (264 atoms): 3,481 to 6,097 s each on 32 vCPUs (AMD EPYC, Intel Xeon).", "HSE06 single points on r²SCAN's structures, in VASP, 3 runs (264 atoms): 2,090 to 2,988 s each on 32 vCPUs (AMD EPYC).", "PBEsol search for the perfect crystal's volume, in VASP (2 atoms): 15 s on 16 vCPUs (AMD EPYC).", "PBEsol single points on r²SCAN's structures, in VASP, 3 runs (264 atoms): 361 to 622 s each on 32 vCPUs (AMD EPYC, Intel Xeon)."]}